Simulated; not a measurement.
{"property": "nucleation of a metal on a surface: a small cluster, flat against heaped", "metal": "Pt", "atoms": 4, "substrate": "bare GaN(10-10)", "series": ["Pt clusters on bare GaN(10-10), by the number of atoms", "Clusters of 4 atoms on bare GaN(10-10), by the metal", "Clusters of 4 Pt atoms, by the substrate"], "slab": "The slab was cut from the bulk crystal, with 4 bilayers and a bare, relaxed back. The lowest 2 are held. Its cell has 96 atoms.", "method": "Plane-wave PAW DFT, with a dipole correction, a 2×2 k-mesh and 0.03 eV of Gaussian smearing, from which the energies are extrapolated to none. r²SCAN+rVV10 (cutoff 570 eV) chose the structures. PBEsol (510 eV) and rev-vdW-DF2 (510 eV) relaxed those again wherever they give a value, with no wider search. All are on r²SCAN+rVV10's lattice. HSE06+D3(BJ) (510 eV) gives single points on r²SCAN+rVV10's structures. In the DFT code each final energy had a search for lower electronic states with collinear spins, which doesn't try every magnetic order. There is no spin–orbit, zero-point or thermal term, and no vibrations were calculated. The free atom is in each method's lowest state, which needn't be the real atom's.", "search": "The learned potentials PET-MAD-S v1.6.0 and PET-OMat-S v1.0.0 (with D3) and a third one relaxed 450 random, grown and altered starts, and any that split or came within 4.3 Å of its periodic image was dropped. r²SCAN+rVV10 at 450 eV on a 1×1 k-mesh shifted off Γ began to relax 19 of their low structures, and went on with 6, of which 4 had the full settings. A potential also chose some of the relaxations' steps, but every structure here ends on DFT's own forces (at most 0.06 eV/Å, or 0.08 in the other relaxed methods).", "definitions": "A cluster is heaped if an atom sits on top of others, or stands over 1.2 Å above one and clearly further from the slab, so an upright one counts. Any other is called flat, and can be tilted, puckered or even three-dimensional. Either may be a saddle. One under which a bond of the slab has parted counts apart, as reacted. Reactions, alloying and defects weren't searched for. But for their difference, the energies are of the lower of flat and heaped, and a positive binding is a gain.", "known_errors": "This method missed our own marks against measurements. In r²SCAN+rVV10, dimers' binding on metals had a median error of 47% (0.09 eV; always guessing the measured median gives 34%), too strong in 6 of 14, with the right sign in 10 of 11 changes over 0.1 eV. Lone atoms' binding, nearly all on metals, had a median error of 26% (0.53 eV; always guessing the measured median gives 15%), too strong in 21 of 26, with the right sign in 48 of 62 changes over 0.1 eV. Whether the flat cluster of six is the lower gave the observed wetting in 50 of 59 pairs, and wrongly said 'wets' in 9 and 'does not wet' in 0, while guessing that metals alone are wetted gets 50. No nitride, silica or passivated face was among these. A search of twice the effort from another seed, on 25 random pairs of this sort, ended over 0.1 eV lower for 8 of 129 structures and as much higher for 1 (by at most 1.2 eV, or 11% of that one's binding against free atoms). It found 6 forms that the first hadn't, and missed 3. With a denser mesh (and a metal one layer thicker) or a wider sheet, the binding per atom of 12 clusters of four against free atoms moved by at most 0.09 eV (2%). Heaped less flat moved by at most 0.11 eV (10% of its mean size), but for one case whose new search missed the lowest heap, by 2.0 eV.", "doubts": ["Some of these results are doubtful; see the notes after them."], "energies_eV": {"heaped less flat, for the whole cluster (positive if flat is lower)": {"r²SCAN+rVV10": 0.16, "PBEsol": 0.3, "rev-vdW-DF2": 0.36, "HSE06+D3(BJ)": 0.12}, "binding per atom, against lone adatoms": {"r²SCAN+rVV10": 0.71, "PBEsol": 0.81, "rev-vdW-DF2": 0.67, "HSE06+D3(BJ)": 0.59}, "binding of the last atom, against a lone adatom": {"r²SCAN+rVV10": 1.21, "PBEsol": 1.49, "rev-vdW-DF2": 1.24}, "energy per atom over the bulk metal": {"r²SCAN+rVV10": 1.32, "PBEsol": 1.37, "rev-vdW-DF2": 1.2}, "binding per atom, against free atoms": {"r²SCAN+rVV10": 4.79, "PBEsol": 5.05, "rev-vdW-DF2": 4.7, "HSE06+D3(BJ)": 4.4}, "binding against two clusters, of 2 and 2 atoms": {"r²SCAN+rVV10": 1.56, "PBEsol": 2.05, "rev-vdW-DF2": 1.79, "HSE06+D3(BJ)": 1.48}}, "agreement_on_the_sign": {"heaped less flat, for the whole cluster (positive if flat is lower)": "all 4 methods agree", "binding per atom, against lone adatoms": "all 4 methods agree"}, "structures_in_r²SCAN+rVV10": {"surface_cell_ang": [[10.85, 0.0], [-4.94, 9.09]], "flat": {"shape": "planar", "raised_atoms": 0, "distances_between_neighbours_ang": [2.53, 2.53, 2.54, 2.55], "each_atom's_nearest_in_the_slab_ang": ["N 2.11", "N 2.07", "N 2.00", "Ga 2.56, Ga 2.90"], "heights_over_the_clean_slab's_highest_atom_but_H_ang": [1.59, 1.54, 1.59, 2.33], "largest_move_of_a_slab_atom_but_H_ang": 0.41, "bader_charge_e": -0.39, "atoms'_Hirshfeld_moments_muB": [0.0, 0.0, 0.0, 0.0], "moment_of_the_cell_muB": 0.0, "highest_filled_and_lowest_empty_level_on_the_mesh_from_the_vacuum_eV": [-5.27, -4.56], "binding_within_the_cluster_lifted_off_and_frozen_eV": 10.06, "binding_of_that_frozen_cluster_to_the_slab_eV": 9.09, "distance_to_its_periodic_image_ang": 6.6, "atoms_from_its_middle_ang": ["Pt -1.73 -1.48 -0.17", "Pt 0.51 -0.31 -0.22", "Pt 2.76 0.84 -0.18", "Pt -1.54 0.95 0.57"], "nearest_slab_atoms_ang": ["N 3.82 0.13 -1.71", "N 1.12 -1.46 -1.84", "N -1.71 -2.95 -1.69", "Ga -3.13 -0.01 -1.66", "Ga -0.55 1.46 -1.73", "Ga 2.27 2.88 -1.76", "Ga -0.66 -1.59 -2.67", "Ga 2.12 -0.06 -2.73", "N -1.54 0.11 -2.78", "N 1.19 1.61 -2.73", "N -1.39 3.14 -1.77", "Ga 5.06 1.44 -2.56", "Ga -3.46 -3.19 -2.52"]}, "heaped": {"shape": "three-dimensional", "raised_atoms": 1, "distances_between_neighbours_ang": [2.49, 2.53, 2.55, 2.56, 2.71], "each_atom's_nearest_in_the_slab_ang": ["N 2.14", "N 2.11", "N 2.18, Ga 2.35", "Ga 3.77"], "heights_over_the_clean_slab's_highest_atom_but_H_ang": [1.69, 1.66, 1.88, 3.53], "largest_move_of_a_slab_atom_but_H_ang": 0.39, "bader_charge_e": -0.25, "atoms'_Hirshfeld_moments_muB": [0.7, 0.5, 0.4, 0.3], "moment_of_the_cell_muB": 2.0, "highest_filled_and_lowest_empty_level_on_the_mesh_from_the_vacuum_eV": [-5.02, -4.33], "binding_within_the_cluster_lifted_off_and_frozen_eV": 10.68, "binding_of_that_frozen_cluster_to_the_slab_eV": 8.3, "distance_to_its_periodic_image_ang": 7.7, "atoms_from_its_middle_ang": ["Pt 1.37 -0.32 -0.50", "Pt -0.83 -1.61 -0.53", "Pt -0.17 1.89 -0.31", "Pt -0.37 0.04 1.34"], "nearest_slab_atoms_ang": ["N -0.50 -2.89 -2.17", "N 2.30 -1.34 -2.14", "N -0.14 3.08 -2.14", "Ga 0.81 1.38 -2.38", "Ga -1.94 -0.02 -2.09", "Ga 0.59 -1.57 -3.10", "Ga -2.23 -3.11 -3.02", "N -0.32 0.09 -3.24", "Ga -1.83 2.88 -2.98", "Ga 3.47 -0.05 -3.03", "N -2.91 1.58 -2.17"]}}, "states_in_HSE06+D3(BJ)": {"flat": {"moment_of_the_cell_muB": 0.0, "highest_filled_and_lowest_empty_level_on_the_mesh_from_the_vacuum_eV": [-5.69, -4.09]}, "heaped": {"moment_of_the_cell_muB": 2.0, "highest_filled_and_lowest_empty_level_on_the_mesh_from_the_vacuum_eV": [-5.39, -3.78]}, "clean slab": {"band_edges_from_the_vacuum_on_a_2x2_mesh_through_Gamma_eV": [-6.27, -3.46]}, "D3's_part_of_heaped_less_flat_which_can_jump_with_coordination_eV": 0.22}, "lone_adatom": {"binding_against_the_free_atom_eV": {"r²SCAN+rVV10": 4.08, "PBEsol": 4.23, "rev-vdW-DF2": 4.04, "HSE06+D3(BJ)": 3.81}, "in_r²SCAN+rVV10": {"each_atom's_nearest_in_the_slab_ang": ["N 1.96"], "heights_over_the_clean_slab's_highest_atom_but_H_ang": [1.57], "largest_move_of_a_slab_atom_but_H_ang": 0.34, "bader_charge_e": -0.15, "atoms'_Hirshfeld_moments_muB": [0.0], "moment_of_the_cell_muB": 0.0, "highest_filled_and_lowest_empty_level_on_the_mesh_from_the_vacuum_eV": [-5.45, -3.86]}}, "free_atom's_unpaired_electrons": {"r²SCAN+rVV10": 2.0, "PBEsol": 2.0, "rev-vdW-DF2": 2.0, "HSE06+D3(BJ)": 2.0}, "bulk_metal_cohesive_energy_eV": {"r²SCAN+rVV10": 6.11, "PBEsol": 6.41, "rev-vdW-DF2": 5.9}, "clean_slab_in_r²SCAN+rVV10": {"band_edges_from_the_vacuum_on_a_2x2_mesh_through_Gamma_eV": [-5.87, -3.91]}, "other_runs": "Those of the lone adatom, the clean slab and the other references are in this pair's record of two atoms, and each smaller cluster's in its own.", "notes_on_the_results": {"doubts": ["The program questioned the state or energy of the free atom in PBEsol (fractionally_occupied_shell) and the free atom in rev-vdW-DF2 (fractionally_occupied_shell)."]}, "run_times": ["relaxations with a learned potential, and not DFT, 5 runs (100 atoms): 1 to 19 s each on one shared H100.", "search for a cluster's structures on the learned potential PET-MAD-S v1.6.0 (100 atoms): 324 s on 8 vCPUs (AMD EPYC).", "search for a cluster's structures on the learned potential PET-OMat-S v1.0.0 (100 atoms): 335 s on 8 vCPUs (AMD EPYC).", "r²SCAN+rVV10 points of a first look at a cluster, in the DFT code, 12 runs (100 atoms): 86 to 460 s each on 8 vCPUs (AMD EPYC, AMD EPYC 9755, Intel Xeon).", "r²SCAN+rVV10 points of a first look at a cluster (first steps chosen on PET-OMat-S v1.0.0, corrected to them), in the DFT code, 4 runs (100 atoms): 123 to 313 s each on 8 vCPUs (AMD EPYC, AMD EPYC 9755, Intel Xeon).", "r²SCAN+rVV10 points of a first look at a cluster (first steps chosen on PET-MAD-S v1.6.0, corrected to them), in the DFT code, 3 runs (100 atoms): 107 to 163 s each on 8 vCPUs (AMD EPYC).", "r²SCAN+rVV10 points that relax a cluster (first steps chosen on PET-OMat-S v1.0.0, corrected to them), in the DFT code, 2 runs (100 atoms): 35 to 386 s each on 8 vCPUs (AMD EPYC).", "r²SCAN+rVV10 points that relax a cluster, in the DFT code, 3 runs (100 atoms): 89 to 241 s each on 8 vCPUs (AMD EPYC, Intel Xeon).", "r²SCAN+rVV10 points that relax a cluster, with the search for lower states, in the DFT code, 3 runs (100 atoms): 829 to 1,136 s each on 16 vCPUs (AMD EPYC, AMD EPYC 9755, Intel Xeon).", "r²SCAN+rVV10 points that relax a cluster, with the search for lower states (first steps chosen on PET-OMat-S v1.0.0, corrected to them), in the DFT code (100 atoms): 419 s on 16 vCPUs (AMD EPYC).", "PBEsol points that relax a cluster, with the search for lower states (first steps chosen on PET-OMat-S v1.0.0, corrected to them), in the DFT code (100 atoms): 227 s on 16 vCPUs (Intel Xeon).", "rev-vdW-DF2 points that relax a cluster, with the search for lower states (first steps chosen on PET-OMat-S v1.0.0, corrected to them), in the DFT code (100 atoms): 316 s on 16 vCPUs (Intel Xeon).", "HSE06+D3(BJ) single point of a cluster on its slab, with the search for lower states, in the DFT code, 2 runs (100 atoms): 2,881 to 2,882 s each on 32 vCPUs (AMD EPYC 9755, Intel Xeon).", "r²SCAN+rVV10 single points of a cluster lifted off its slab, with the search for lower states, in the DFT code, 2 runs (4 atoms): 381 to 774 s each on 8 vCPUs (Intel Xeon).", "PBEsol points that relax a cluster, with the search for lower states, in the DFT code (100 atoms): 272 s on 16 vCPUs (AMD EPYC).", "rev-vdW-DF2 points that relax a cluster, with the search for lower states, in the DFT code (100 atoms): 1,228 s on 16 vCPUs (Intel Xeon)."]}